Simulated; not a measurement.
{"formula": "FrMg4P3", "space_group": "P4/mmm", "property": "orbital make-up of the electronic states", "method": {"name": "r²SCAN+rVV10, with Löwdin's projections of the states", "program": "our DFT code", "known_error": "In our tests on 61 crystals, our DFT code and VASP agreed within 0.05 eV on a centre and 1 point on a share nine times in ten, but another choice of orbitals often changes a share by 10 to 60% of itself, and typically moves a centre by 0.1 eV, or by 0.3 for an early metal's d and 0.7 for a metal's p."}, "notes": ["Our DFT code projects the states on free atoms' orbitals, made orthogonal by Löwdin's method, and our own script averages over energy, so counts and shares are approximate.", "A shell's centre is the mean energy of the middle 80% of its filled states, over all its element's atoms, and its marks are the means around their 10% and 90% points. Its count includes its share of the bonds, so a formally empty shell has one too.", "Energies are from the valence-band top, and states are counted down to −17 eV. A shell may have gaps between its marks, so its centre is a mean and needn't be a level. Weight in a distant band can pull a mark far out, and the centre too.", "The shares of the highest filled and the lowest empty state are means over any states that are degenerate with them. Those within 0.3 eV can differ, since a flatter band nearby can outweigh that state.", "The values leave out spin–orbit coupling.", "The remaining notes are on the crystal's structure and ground state.", "Nearly all the compounds of Fr from which the hull is built are copies of like elements' compounds, so a missing competing phase is likelier than usual.", "The gap in r²SCAN+rVV10 is typically 20 to 30% too narrow, by our tests."], "caution": "Some of these results are doubtful; see the notes after them.", "values": {"filled_shells": {"P 3p": {"electrons_per_atom": 5.0, "centre_eV": -1.58, "lower_mark_eV": -3.7, "upper_mark_eV": -0.3}}, "shares_within_0.3_eV_of_the_valence_band_top_percent": {"P 3p": 94, "the rest": 6}, "shares_within_0.3_eV_of_the_conduction_band_bottom_percent": {"P 3p": 2, "the rest": 98}, "shares_of_the_highest_filled_state_percent": {"P 3p": 94, "the rest": 6}, "shares_of_the_lowest_empty_state_percent": {"the rest": 100}}, "structure": {"cell": {"a": 4.366, "c": 10.581}, "sites": [["Fr", "1a", 0, 0, 0], ["Mg", "4i", 0, 0.5, 0.3467], ["P", "1b", 0, 0, 0.5], ["P", "2h", 0.5, 0.5, 0.2288]], "relaxed_in": "r²SCAN+rVV10", "starting_structure": "a guess, made by putting other elements into another crystal's structure, with its cell estimated from like compounds, by learned potentials and a fit to DFT's volumes"}, "ground_state": {"method": "r²SCAN+rVV10", "program": "our DFT code", "energy_above_hull_meV_per_atom": 0, "magnetic_order": "none"}, "notes_on_the_results": {"notes": ["The rest of the states lies in shells that aren't named, such as most elements' outer s, or in no orbital, as between the atoms. At the conduction-band bottom it is so large that the named shells are a poor description. Most metals' empty p shells aren't projected on, so their neighbours' counts and shares take in part of that weight."]}, "run_times": {"this_property": ["Our DFT code, r²SCAN+rVV10 single point with density of states (8 atoms, 108 k-points, 1,014-point k-mesh for the density of states): 11 s on 16 vCPUs (Intel Xeon)."]}}